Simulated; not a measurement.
{"material": "amorphous Si₇₁Al₂₉ oxide", "family": "silicate, aluminate and oxynitride glasses", "design": {"Al": 29, "Mg": 0, "Sr": 0, "La": 0, "Y": 0, "Sc": 0, "Ta": 0, "Ti": 0, "nitrogen": 0}, "nominal_atomic_percent": {"Si": 24.87, "Al": 10.16, "O": 64.97}, "method": "One small cell of this glass, which a learned potential quenched from the melt. r²SCAN in the DFT code relaxed the atoms without spin, in a cell whose volume the potential had set, and HSE06 was run on the result. A gap lies between a cell's highest filled and lowest empty levels at Γ, so tail and defect states count. The formation energy is from the elements' crystals and O₂ and N₂ molecules, with no correction. The quench is many orders of magnitude faster than any real melt's, and the glass has no hydrogen or pores, so a deposited film may be denser or lighter. This composition may crystallise or unmix when it is really melted.", "check_against_measurements": "None of these values has been checked against measurements.", "atoms_in_the_cell": {"Al": 8, "O": 52, "Si": 20}, "shows_crystalline_order": false, "formation_energy_ev_per_atom": -2.954, "r2scan_gap_ev": 4.649, "hse06_gap_ev": 5.747, "relaxation": {"converged": true, "steps": 6, "energy_change_ev": -0.097, "largest_force_left_ev_per_angstrom": 0.045}, "structure_from_the_learned_potential": {"cubic_cell_side_angstrom": 10.487, "positions_angstrom": {"Al": [[6.527, 7.613, 3.517], [10.061, 8.794, 10.322], [10.181, 4.112, 4.706], [3.715, 8.499, 1.782], [2.029, 0.315, 7.111], [0.801, 3.647, 10.288], [3.75, 8.55, 4.354], [2.915, 1.042, 10.3]], "O": [[7.543, 9.653, 7.362], [6.116, 7.197, 5.163], [8.723, 7.698, 10.425], [2.785, 4.51, 7.212], [8.223, 5.155, 9.782], [7.705, 7.086, 8.1], [3.951, 5.416, 9.445], [1.046, 6.554, 7.328], [2.621, 0.046, 8.837], [5.041, 5.917, 7.227], [4.805, 4.844, 4.979], [8.298, 4.076, 1.693], [7.031, 6.164, 2.724], [4.374, 1.888, 10.194], [3.341, 1.292, 6.616], [4.437, 2.271, 4.397], [0.813, 4.45, 8.85], [6.412, 1.192, 8.512], [9.857, 8.549, 8.117], [3.181, 9.788, 0.561], [1.389, 8.313, 9.384], [9.533, 2.857, 10.3], [3.92, 10.175, 4.748], [1.488, 4.39, 1.143], [10.172, 2.132, 4.542], [9.904, 1.423, 1.929], [8.836, 7.849, 5.86], [1.279, 1.829, 10.464], [1.717, 2.361, 2.793], [2.465, 8.465, 3.037], [6.144, 6.822, 10.142], [9.345, 10.271, 5.074], [8.373, 1.581, 6.651], [4.98, 8.379, 2.986], [7.808, 8.778, 3.558], [6.208, 3.701, 3.137], [1.734, 9.085, 6.856], [0.22, 4.286, 6.313], [0.485, 1.043, 6.849], [0.988, 10.483, 3.413], [3.561, 7.19, 5.364], [10.411, 8.174, 3.85], [5.099, 3.438, 8.191], [9.753, 0.039, 10.091], [5.94, 0.828, 5.974], [3.554, 4.17, 2.799], [6.801, 2.988, 10.265], [8.577, 4.489, 4.217], [0.987, 4.653, 3.705], [0.492, 8.828, 1.323], [4.042, 8.125, 9.023], [3.758, 7.128, 0.816]], "Si": [[2.857, 9.059, 9.553], [10.16, 1.365, 0.334], [1.949, 3.993, 2.622], [7.053, 0.7, 7.114], [4.884, 6.311, 5.662], [5.631, 2.378, 9.302], [7.707, 6.71, 9.684], [9.057, 8.762, 4.54], [7.527, 4.673, 3.016], [4.747, 3.74, 3.824], [4.547, 6.818, 9.957], [4.402, 1.037, 5.447], [9.724, 1.116, 5.872], [8.399, 8.296, 7.332], [1.202, 4.92, 7.386], [0.897, 8.953, 2.848], [0.91, 8.067, 7.747], [0.455, 1.475, 3.185], [4.191, 4.761, 7.974], [8.124, 3.802, 0.139]]}}, "structure_relaxed_by_dft": {"cubic_cell_side_angstrom": 10.487, "positions_angstrom": {"Al": [[6.54, 7.583, 3.485], [10.074, 8.824, 10.329], [10.14, 4.148, 4.715], [3.72, 8.501, 1.789], [2.04, 0.317, 7.085], [0.826, 3.682, 10.305], [3.767, 8.51, 4.367], [2.927, 1.04, 10.291]], "O": [[7.532, 9.644, 7.345], [6.113, 7.167, 5.121], [8.737, 7.729, 10.443], [2.788, 4.526, 7.217], [8.222, 5.187, 9.84], [7.705, 7.088, 8.113], [3.967, 5.425, 9.443], [1.051, 6.56, 7.34], [2.593, 0.043, 8.843], [5.041, 5.958, 7.237], [4.843, 4.774, 5.043], [8.292, 4.02, 1.72], [7.012, 6.131, 2.677], [4.383, 1.889, 10.159], [3.375, 1.302, 6.654], [4.394, 2.231, 4.385], [0.815, 4.471, 8.859], [6.404, 1.199, 8.477], [9.849, 8.565, 8.093], [3.187, 9.789, 0.548], [1.361, 8.32, 9.39], [9.559, 2.879, 10.318], [3.874, 10.138, 4.797], [1.519, 4.4, 1.162], [10.16, 2.135, 4.534], [9.942, 1.393, 1.923], [8.825, 7.817, 5.845], [1.303, 1.855, 10.472], [1.732, 2.365, 2.819], [2.465, 8.467, 3.035], [6.152, 6.869, 10.16], [9.348, 10.24, 5.085], [8.375, 1.572, 6.641], [4.981, 8.377, 2.981], [7.824, 8.744, 3.533], [6.183, 3.668, 3.13], [1.737, 9.083, 6.855], [0.209, 4.288, 6.325], [0.5, 1.055, 6.816], [1.004, 0.002, 3.475], [3.555, 7.112, 5.321], [10.415, 8.166, 3.849], [5.096, 3.458, 8.17], [9.772, 0.068, 10.056], [5.944, 0.796, 5.938], [3.541, 4.204, 2.86], [6.802, 3.001, 10.231], [8.529, 4.501, 4.244], [0.942, 4.66, 3.7], [0.489, 8.913, 1.342], [4.036, 8.139, 9.002], [3.74, 7.146, 0.8]], "Si": [[2.841, 9.054, 9.546], [10.181, 1.377, 0.329], [1.948, 4.002, 2.659], [7.055, 0.691, 7.084], [4.897, 6.276, 5.648], [5.638, 2.391, 9.261], [7.715, 6.738, 9.7], [9.052, 8.74, 4.528], [7.494, 4.643, 3.021], [4.74, 3.711, 3.849], [4.55, 6.837, 9.949], [4.4, 1.014, 5.449], [9.722, 1.107, 5.861], [8.393, 8.286, 7.314], [1.206, 4.926, 7.383], [0.907, 8.974, 2.871], [0.892, 8.074, 7.736], [0.466, 1.475, 3.198], [4.201, 4.79, 7.963], [8.12, 3.804, 0.162]]}}, "run_times": ["a learned potential's quench at 7 K/ps in LAMMPS, 4 melts to a run, 4 runs (397 to 402 atoms): 3,166 to 5,035 s each on 4 vCPUs (AMD EPYC).", "a learned potential's quench of 6 small cells in LAMMPS (80 atoms): 166 s on 4 vCPUs (AMD EPYC).", "r²SCAN relaxation, 6 runs (80 atoms): 18 to 46 s each on 16 vCPUs (AMD EPYC).", "r²SCAN single point, 6 runs (80 atoms): 5 to 23 s each on 16 vCPUs (AMD EPYC, Intel Xeon).", "HSE06 single point, 6 runs (80 atoms): 12 to 44 s each on 16 vCPUs (AMD EPYC, Intel Xeon)."]}